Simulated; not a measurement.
{"reaction": "Al(CH3CH(CH3)O)(CH3)2 + HOSiH2OSiH2OH → Al(OSiH2OSiH2OH)(CH3)2 + CH3CH(CH3)OH", "site": "HOSiH2OSiH2OH stands for a pair of neighbouring silanols. The surface is silica.", "what": "Exchange. It was sought as a relay, in which the first OH binds to the molecule's centre and gives its H to the second OH, which gives its own to the ligand.", "abbreviations": {"CH3CH(CH3)O": "isopropoxide"}, "about": "In area-selective deposition, unwanted growth often starts at a few sites or flaws of the surface that should stay bare. This is one first reaction at such a site, of a precursor, a fragment of one, an inhibitor, a co-reactant or a by-product. The second reactant is a small molecule that stands for one site of a surface, and its other groups only cap the bonds that would go on into the solid. It's free in the gas, so it lacks the solid's stiffness, crowding and neighbouring sites, and a cap that bends round and binds can set a value or a trend. Each molecule is taken as a monomer, though some dimerise, as many of Al's do. The entropies and rates are those of two free molecules, so they don't give a chance of sticking to a surface. The reaction was listed by rule, so the same pair may react faster in another way, and its molecules may never have been made. A complex may be held by a cap, and needn't be the lowest. Formulas show which atoms were joined at the start, and no multiple bonds.", "method": {"program": "PySCF 2.15.1, in Gaussian basis sets with density fitting. Elements beyond Kr have scalar-relativistic core potentials, and lighter ones no relativity.", "search": "The learned potential OrbMol-v2 searched each molecule's shapes, conformers and spins. It sought the path from random guesses with the bonds half made, and by drawing the free molecules together, and followed each saddle down on both sides. Isomers of one complex are taken to interconvert freely.", "structures": "The lowest few forms of each molecule and the lowest path's saddles were relaxed in ωB97X-D3(BJ), in def2-TZVP with def2-SVP on C and H. So were that path's intermediates, and the reactants' complex and the deepest one where the potential binds them by over 34 kJ/mol, in one whole spin. That functional also gave the harmonic vibrations (by finite differences), the dipoles, the Mayer bond orders and the Hirshfeld charges, whose free atoms are spherical, spin-restricted Hartree–Fock ones.", "energies": "Single points on those structures in def2-TZVPD, with no counterpoise correction. ωB97M-V is the main method, and each molecule has the spin that is lowest in it. Open shells are unrestricted, and so is a singlet saddle, pair's complex or molecule with a partly filled d shell, where ωB97X-D3(BJ) finds that lower. Those states were tested for stability only in that functional, from which the others start. The d⁰ molecules of Cr, Ru and Os were tested too, unless a doubt says otherwise, but are taken as open shells only where all four functionals prefer that by 8 kJ/mol or more, since exact exchange favours it. Other singlet molecules are restricted and untested. r²SCAN has no exact exchange, and usually puts barriers too low. Spin–orbit coupling is left out, but for the levels of free O, OH and halogen atoms, which are from separate first-order PBE0 runs in our DFT code.", "CCSD(T)": "On restricted Hartree–Fock orbitals with a frozen core, in def2-TZVPP, plus MP2's change on going to def2-QZVPP. It isn't extrapolated to a complete basis. Transition metals' outer s and p shells, and the d shells of Ga to Br and In to I, are correlated in these valence bases with no counterpoise correction, which overbinds their saddles and complexes (by up to 26 kJ/mol, or 39%, in a few tests in MP2).", "thermal_terms": "Ideal gases at 1 bar, of rigid rotors with unscaled harmonic vibrations, each in one conformer. The entropy of modes under about 100 cm⁻¹ is damped by Grimme's formula. All the methods share these terms.", "rates": "Transition-state theory from the free reactants over each saddle, with Eckart's tunnelling. That is in series with their meeting, as hard spheres 5 Å across, and with the products' parting, by detailed balance with such a meeting (or for a single product, with its falling apart at kT/h). They're forward rates, in the limit of high pressure, with any complex in a steady state. An error of 10 kJ/mol changes one eightfold at 300 °C. The shared entropies' error can be tenfold too, and isn't in the spread."}, "known_errors": ["Against measurements on small molecules, ωB97M-V missed three of our five marks. Its reaction enthalpies are off by 7 kJ/mol on average (8%) in 27 cases with no transition metal, which passed, and by 20 (24%) in 14 with one, which missed. Its 16 rates of abstraction are off threefold on average, which passed. Its 12 other rates are off twentyfold, and their changes between like cases by 106%, which missed. The worst are its only two of transition metals: Ti(NMe2)4 with NH3 is ten million times too slow, for no known reason, and Fe(CO)4 with H2, which changes spin, 20,000 times too fast. Its 20 activation energies are off by 7 kJ/mol (42%), which missed. In that order CCSD(T), which lacks that Ti case, is off by 6%, 16%, elevenfold, eightfold and 21%. Four more cases have no calculated rate. Nearly all the rates are of silanes and germanes, and none is of Mo, W, Ru, Rh or Ir, nor of an exchange between centres, a silylation, an addition to an oxo or a transfer of O.", "In 47 random cases with a rate, most of them small, a separate search from other random starts gave one over ten times higher in 1 (2%), by 300,000 times, and over ten times lower in 2.", "DFT refines only the potential's lowest saddle for a stage, unless that fails. ", "No site's model was checked against a measurement on a surface. So a small difference between two sites may be chance."], "molecules": {"Al(CH3CH(CH3)O)(CH3)2": {"spin": "singlet", "reacting_bonds": ["Al–O 1.70 Å, order 1.14"], "charges_e": ["Al +0.61"], "dipole_D": 0.99, "symmetry_number": 1}, "HOSiH2OSiH2OH": {"spin": "singlet", "reacting_bonds": ["H–O 0.97 Å, order 0.93", "H–O 0.96 Å, order 0.94"], "dipole_D": 2.44, "symmetry_number": 1}, "Al(OSiH2OSiH2OH)(CH3)2": {"spin": "singlet", "reacting_bonds": ["Al–O 1.75 Å, order 0.94", "H–O 0.97 Å, order 0.90"], "charges_e": ["Al +0.52"], "dipole_D": 3.28, "symmetry_number": 1}, "CH3CH(CH3)OH": {"spin": "singlet", "reacting_bonds": ["H–O 0.96 Å, order 0.98"], "dipole_D": 1.7, "symmetry_number": 1}}, "reaction_enthalpy_at_298_K_kJ_mol": {"ωB97M-V": -81.8, "PW6B95-D3(BJ)": -83.5, "PBE0-D3(BJ)": -81.3, "r²SCAN-D4": -82.8, "CCSD(T)": -83.4, "range": "2.2 kJ/mol, 3% of their mean size", "signs": "agree"}, "of_which_zero_point_kJ_mol": 5.3, "reaction_entropy_at_298_K_J_mol_K": -40.0, "ωB97M-V_reaction_free_energy_at_1_bar_kJ_mol": {"100 °C": -67.9, "200 °C": -65.5, "300 °C": -63.3, "400 °C": -61.4}, "paths": [{"whole_spin": "singlet", "tries": 88, "path": "The lowest found. A lower one may exist.", "stages": [{"saddle_between": "the reactants' complex and the products' complex, by descents on the potential, whose saddle is like this one", "imaginary_mode_cm-1": "786i", "enthalpy_over_the_free_reactants_at_298_K_kJ_mol": {"ωB97M-V": -105.3, "PW6B95-D3(BJ)": -101.2, "PBE0-D3(BJ)": -117.3, "r²SCAN-D4": -123.7, "range": "22.5 kJ/mol, 20% of their mean size", "signs": "agree"}, "of_which_zero_point_kJ_mol": -3.3, "entropy_at_298_K_J_mol_K": -246.8, "parting": ["Al–O 1.85 Å, order 0.69", "H–O 1.09 Å, order 0.63", "H–O 1.24 Å, order 0.47"], "forming": ["Al–O 1.89 Å, order 0.62", "H–O 1.18 Å, order 0.51", "H–O 1.39 Å, order 0.31"], "charge_on_the_first_reactants_atoms_e": 0.03, "structure_Å": "Al 0.00 0.00 0.00; C -0.85 1.53 -0.87; H -0.45 2.50 -0.52; H -0.70 1.50 -1.96; H -1.94 1.55 -0.69; C 1.91 -0.38 -0.17; H 2.20 -0.65 -1.20; H 2.24 -1.20 0.49; H 2.51 0.51 0.10; C -1.17 0.55 3.99; H -2.13 0.02 3.92; H -0.43 -0.13 4.43; H -1.30 1.41 4.67; C -0.71 1.03 2.62; H -1.47 1.70 2.19; C 0.63 1.76 2.67; H 0.55 2.65 3.32; H 1.41 1.10 3.06; H 0.93 2.11 1.67; O -0.57 -0.11 1.75; O -2.25 -1.80 1.58; H -1.44 -0.91 1.83; Si -1.85 -3.34 1.95; H -1.09 -3.42 3.22; H -3.05 -4.21 2.00; O -0.87 -3.89 0.73; Si -0.44 -3.15 -0.66; H -1.15 -3.74 -1.80; H 1.02 -3.16 -0.86; O -0.96 -1.56 -0.48; H -1.72 -1.62 0.30"}], "lowest_complexes_found": [{"what": "the products' complex", "enthalpy_over_the_free_reactants_at_298_K_kJ_mol": {"ωB97M-V": -158.9, "PW6B95-D3(BJ)": -156.5, "PBE0-D3(BJ)": -159.8, "r²SCAN-D4": -162.9, "range": "6.4 kJ/mol, 4% of their mean size", "signs": "agree"}, "entropy_at_298_K_J_mol_K": -222.6, "parting": ["Al–O 1.94 Å, order 0.54", "H–O 3.85 Å, order 0.00", "H–O 1.75 Å, order 0.10"], "forming": ["Al–O 1.75 Å, order 0.95", "H–O 0.99 Å, order 0.87", "H–O 0.97 Å, order 0.91"], "charge_on_the_first_reactants_atoms_e": 0.14}, {"what": "the reactants' complex", "enthalpy_over_the_free_reactants_at_298_K_kJ_mol": {"ωB97M-V": -113.6, "PW6B95-D3(BJ)": -112.0, "PBE0-D3(BJ)": -114.2, "r²SCAN-D4": -116.2, "range": "4.2 kJ/mol, 4% of their mean size", "signs": "agree"}, "entropy_at_298_K_J_mol_K": -222.1, "parting": ["Al–O 1.76 Å, order 0.86", "H–O 0.97 Å, order 0.90", "H–O 0.99 Å, order 0.85"], "forming": ["Al–O 1.98 Å, order 0.48", "H–O 1.69 Å, order 0.09", "H–O 3.68 Å, order 0.00"], "charge_on_the_first_reactants_atoms_e": -0.12}]}], "rates": {"°C": [100, 200, 300, 400], "log10_rate_constant_cm3_per_molecule_and_s": {"ωB97M-V": [-9.5, -9.5, -9.6, -10.5], "PW6B95-D3(BJ)": [-9.5, -9.5, -9.8, -10.8], "PBE0-D3(BJ)": [-9.5, -9.5, -9.5, -9.8], "r²SCAN-D4": [-9.5, -9.5, -9.4, -9.6], "range": [0.0, 0.0, 0.4, 1.2]}, "ωB97M-V_log10_chance_per_collision": [0.0, 0.0, -0.2, -1.1], "ωB97M-V_limited_at_300_°C_by": "the reactants' meeting, so this is only a ceiling, and the need to line up can make the real rate far lower", "ωB97M-V_tunnelling_factor_at_the_highest_saddle": [1.0, 1.0, 1.0, 1.0]}, "doubts": ["Only paths on which the neighbouring OH passes the proton on were sought here, and the direct one may be lower.", "Some of these results are doubtful; see the notes after them."], "notes_on_the_results": {"doubts": ["In the product the new group has bent back and binds the metal again (Al–O 2.02 Å, order 0.45), which lowers its enthalpy and entropy. A surface may not allow that, unless it's by a neighbouring group of the site itself.", "Its highest saddle lies below the free reactants in electronic energy, where transition-state theory overstates the rate. No barrier was sought on the way into the complex before it."]}, "run_times": ["search over shapes, conformers and spins, with the learned potential OrbMol-v2, 4 runs (11 to 20 atoms): 19 to 100 s each on 4 vCPUs (AMD EPYC, Intel Xeon).", "ωB97X-D3(BJ) relaxations and vibrations, and single points in four functionals, in PySCF, 3 runs (11 to 20 atoms): 267 to 1,589 s each on 8 vCPUs (AMD EPYC, Intel Xeon).", "ωB97X-D3(BJ) relaxations and vibrations, and single points in four functionals, in PySCF (12 atoms): 201 s on 4 vCPUs (AMD EPYC).", "search for a reaction's path, with the learned potential OrbMol-v2 (31 atoms): 856 s on 16 vCPUs (Intel Xeon).", "ωB97X-D3(BJ) saddle search and vibrations, and single points in four functionals, in PySCF (31 atoms): 3,295 s on 16 vCPUs (AMD EPYC).", "ωB97X-D3(BJ) relaxation of a complex, its vibrations, and single points in four functionals, in PySCF, 2 runs (31 atoms): 3,578 to 3,859 s each on 16 vCPUs (AMD EPYC, Intel Xeon).", "CCSD(T) in a triple-zeta basis, and MP2 in that and a quadruple-zeta one, in PySCF (20 atoms): 2,099 s on 16 vCPUs (Intel Xeon).", "CCSD(T) in a triple-zeta basis, and MP2 in that and a quadruple-zeta one, in PySCF, 2 runs (11 to 12 atoms): 253 to 599 s each on 8 vCPUs (AMD EPYC, Intel Xeon).", "CCSD(T) in a triple-zeta basis, and MP2 in that and a quadruple-zeta one, in PySCF (19 atoms): 2,015 s on 32 vCPUs (AMD EPYC)."]}